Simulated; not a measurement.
{"material": "amorphous Si₅₇Ta₄₃ oxynitride with 11% N", "family": "silicate, aluminate and oxynitride glasses", "design": {"Al": 0, "Mg": 0, "Sr": 0, "La": 0, "Y": 0, "Sc": 0, "Ta": 43, "Ti": 0, "nitrogen": 11}, "nominal_atomic_percent": {"Si": 18.39, "Ta": 13.87, "O": 60.29, "N": 7.45}, "method": "One small cell of this glass, which a learned potential quenched from the melt. r²SCAN in the DFT code relaxed the atoms without spin, in a cell whose volume the potential had set, and HSE06 was run on the result. A gap lies between a cell's highest filled and lowest empty levels at Γ, so tail and defect states count. The formation energy is from the elements' crystals and O₂ and N₂ molecules, with no correction. The quench is many orders of magnitude faster than any real melt's, and the glass has no hydrogen or pores, so a deposited film may be denser or lighter. This composition may crystallise, unmix or lose nitrogen when it is really melted.", "check_against_measurements": "None of these values has been checked against measurements.", "atoms_in_the_cell": {"N": 6, "O": 49, "Si": 14, "Ta": 12}, "shows_crystalline_order": false, "formation_energy_ev_per_atom": -2.678, "r2scan_gap_ev": 3.326, "hse06_gap_ev": 4.245, "relaxation": {"converged": true, "steps": 9, "energy_change_ev": -0.296, "largest_force_left_ev_per_angstrom": 0.055}, "structure_from_the_learned_potential": {"cubic_cell_side_angstrom": 10.767, "positions_angstrom": {"N": [[1.388, 10.699, 3.254], [4.306, 0.704, 6.769], [5.0, 9.693, 5.021], [5.719, 5.099, 6.222], [4.539, 7.537, 6.981], [4.53, 3.237, 8.374]], "O": [[4.844, 1.693, 3.348], [8.114, 8.822, 4.53], [2.335, 2.451, 7.777], [5.325, 7.083, 4.46], [7.732, 10.391, 10.477], [5.599, 2.741, 5.735], [7.809, 10.387, 2.286], [10.335, 0.44, 1.169], [6.749, 1.913, 1.365], [8.635, 1.874, 10.077], [3.45, 8.504, 3.054], [7.139, 2.227, 7.931], [9.744, 10.706, 4.003], [3.449, 10.727, 1.158], [9.346, 0.394, 7.672], [2.402, 9.257, 10.594], [5.305, 9.558, 10.664], [8.698, 8.222, 0.988], [0.834, 8.237, 1.576], [9.292, 2.239, 2.478], [6.461, 4.58, 0.968], [0.55, 10.355, 5.95], [6.544, 10.171, 7.913], [6.534, 7.089, 0.056], [5.96, 8.656, 2.492], [1.098, 2.996, 3.832], [8.771, 5.708, 0.169], [0.11, 7.433, 9.899], [2.327, 4.274, 9.723], [5.625, 4.256, 3.545], [1.807, 7.645, 7.288], [10.027, 6.439, 2.813], [0.601, 9.789, 8.489], [7.219, 0.582, 4.713], [1.063, 5.622, 4.611], [2.495, 4.885, 2.567], [9.413, 8.745, 6.897], [3.692, 9.494, 8.644], [0.658, 5.387, 0.739], [3.935, 3.413, 1.008], [3.348, 4.114, 4.897], [9.47, 6.667, 5.337], [3.038, 6.941, 9.278], [0.45, 8.3, 4.319], [2.915, 5.202, 7.326], [7.156, 7.396, 6.454], [1.224, 2.515, 1.197], [3.849, 0.945, 9.558], [6.841, 4.973, 9.144]], "Si": [[5.705, 6.778, 6.015], [8.547, 7.902, 5.817], [8.154, 10.306, 3.878], [2.926, 3.907, 8.289], [10.403, 9.993, 7.234], [4.979, 4.099, 5.02], [3.759, 1.643, 8.086], [1.978, 4.387, 4.022], [3.165, 6.783, 7.645], [3.827, 10.222, 10.307], [10.686, 6.733, 4.246], [7.182, 5.583, 10.675], [0.392, 9.918, 4.4], [4.94, 8.506, 3.767]], "Ta": [[7.864, 0.652, 8.755], [2.052, 4.149, 0.829], [1.562, 8.252, 9.136], [4.9, 9.592, 7.153], [6.182, 3.859, 7.757], [10.144, 6.923, 0.94], [6.844, 8.825, 0.827], [5.517, 3.216, 1.929], [2.251, 9.449, 1.943], [5.333, 0.906, 4.939], [0.343, 1.609, 2.601], [8.525, 1.104, 1.052]]}}, "structure_relaxed_by_dft": {"cubic_cell_side_angstrom": 10.767, "positions_angstrom": {"N": [[1.379, 10.686, 3.251], [4.358, 0.677, 6.802], [5.045, 9.7, 4.994], [5.687, 5.098, 6.206], [4.528, 7.544, 7.009], [4.559, 3.242, 8.391]], "O": [[4.885, 1.672, 3.342], [8.142, 8.855, 4.496], [2.371, 2.492, 7.748], [5.255, 7.066, 4.446], [7.792, 10.381, 10.463], [5.584, 2.745, 5.746], [7.814, 10.391, 2.272], [10.347, 0.478, 1.163], [6.781, 1.977, 1.318], [8.664, 1.867, 10.059], [3.441, 8.508, 3.031], [7.139, 2.186, 7.895], [9.778, 10.753, 3.996], [3.429, 10.765, 1.191], [9.376, 0.392, 7.674], [2.43, 9.293, 10.59], [5.325, 9.666, 10.755], [8.7, 8.197, 1.028], [0.852, 8.22, 1.506], [9.254, 2.217, 2.516], [6.359, 4.659, 0.878], [0.571, 10.341, 5.964], [6.628, 10.135, 7.958], [6.542, 7.163, 10.722], [5.968, 8.579, 2.474], [1.062, 2.986, 3.84], [8.724, 5.71, 0.18], [0.05, 7.325, 9.881], [2.355, 4.237, 9.752], [5.577, 4.239, 3.521], [1.797, 7.688, 7.371], [10.07, 6.436, 2.807], [0.558, 9.727, 8.513], [7.277, 0.633, 4.688], [1.059, 5.603, 4.642], [2.502, 4.828, 2.583], [9.388, 8.75, 6.855], [3.863, 9.503, 8.695], [0.615, 5.31, 0.765], [3.93, 3.3, 1.01], [3.324, 4.083, 4.924], [9.437, 6.65, 5.316], [3.021, 6.967, 9.335], [0.427, 8.288, 4.338], [2.931, 5.235, 7.372], [7.119, 7.423, 6.392], [1.177, 2.514, 1.219], [3.751, 0.976, 9.562], [6.843, 4.992, 9.074]], "Si": [[5.656, 6.781, 6.007], [8.526, 7.907, 5.771], [8.191, 10.34, 3.863], [2.949, 3.929, 8.31], [10.41, 9.955, 7.231], [4.96, 4.092, 5.007], [3.769, 1.642, 8.075], [1.963, 4.363, 4.038], [3.153, 6.823, 7.704], [3.839, 10.275, 10.343], [10.687, 6.712, 4.264], [7.151, 5.63, 10.606], [0.405, 9.906, 4.409], [4.932, 8.507, 3.752]], "Ta": [[7.901, 0.662, 8.747], [2.02, 4.125, 0.857], [1.507, 8.215, 9.241], [4.959, 9.587, 7.209], [6.189, 3.834, 7.712], [10.122, 6.898, 0.942], [6.862, 8.84, 0.823], [5.524, 3.255, 1.881], [2.24, 9.47, 1.938], [5.385, 0.903, 4.909], [0.288, 1.604, 2.632], [8.534, 1.104, 1.035]]}}, "run_times": ["a learned potential's quench at 7 K/ps in LAMMPS, 4 melts to a run, 4 runs (403 atoms): 3,214 to 3,828 s each on 4 vCPUs (AMD EPYC).", "a learned potential's quench of 6 small cells in LAMMPS (84 atoms): 272 s on 4 vCPUs (AMD EPYC).", "r²SCAN relaxation, 6 runs (77 to 84 atoms): 51 to 105 s each on 16 vCPUs (Intel Xeon).", "r²SCAN single point, 6 runs (77 to 84 atoms): 8 to 19 s each on 16 vCPUs (Intel Xeon).", "HSE06 single point, 6 runs (77 to 84 atoms): 23 to 43 s each on 16 vCPUs (Intel Xeon)."]}